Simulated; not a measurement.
{"series": "Wet etching by F⁻, with no further water molecules: Si(SiH₃)–SiH₃, with H or F on the centre", "what_changes": "the number of F groups on the centre", "about": "These values are gathered from the members' own records, and the series may have further members that aren't given here. A pair of members is compared in the methods that have both. The methods disagree on it if two put it in opposite orders, each by more than any stated margin, and it's otherwise too close to tell if one is within that margin. Signs are counted likewise. A percentage is null where the mean size is within the margin. Agreement between methods doesn't show that they're right.", "quantities": [{"quantity": "the free-energy barrier at 25 °C, in kJ/mol, as the largest rise from the separate reactants, their complex or an intermediate", "methods_and_checks": ["Each cluster is a free molecule, whose name gives the bond that breaks after a dash, or as atoms 1 and 2 of its SMILES, and one step's rate isn't a film's etch rate. The functionals' values are def2-TZVPD single points by PySCF 2.15.1, in SMD water unless another continuum is named, on B3LYP-D4's structures, which a learned potential proposed, and with B3LYP-D4's vibrations. Any CCSD(T) is Psi4 1.11's DLPNO, with MP2's correction to the basis limit and ωB97M-V's solvation. The separate reactants are the cluster alone, and the etchant with its waters, each at 1 mol/L but for water, which is pure. Every method's barrier is along the path whose top is the lowest found by ωB97M-V, though it may start from a minimum beside that path, and every method's highest free energy is on that same path, which needn't be the lowest by the other methods. These calculations missed their check against measurements. ωB97M-V's barriers are 13 kJ/mol (17%) off on average for molecules in water, and order 49 of 53 clearly different pairs rightly, but its differences are about as far off as the measured ones are large. Against films' etch rates it's 27 kJ/mol (30%) off for Si, Ge and their compounds, and 44 (54%) too low for metals' oxides. It orders only 24 of 35 clear pairs of films rightly, and wrongly makes nitride faster than silica in dilute HF, and Ge slower than Si in H₂O₂.", "The continuum alone hydrates a small ion too weakly, so with few waters the separate reactants lie too high, by tens of kJ/mol where there are none, and the levels above them are too low. The barrier can still be much higher, with so little water to carry a proton or hydrate the group that leaves."], "members": [{"member": "SiH₂(SiH₃)–SiH₃", "note": "Associative. Its record lists a doubt.", "ωB97M-V": 51.1, "PBE0-D3(BJ)": 62.0, "r²SCAN-D4": 60.1, "LC-ωPBE-D3(BJ)": 66.2, "CCSD(T)": 50.4, "ωB97M-V in C-PCM": 52.2}, {"member": "Si(SiH₃)F₂–SiH₃", "note": "Associative. Its record lists a doubt.", "ωB97M-V": 65.9, "PBE0-D3(BJ)": 74.0, "r²SCAN-D4": 71.3, "LC-ωPBE-D3(BJ)": 89.0, "CCSD(T)": 61.7, "ωB97M-V in C-PCM": 65.7}], "agreement": {"margin": 4.0, "all methods": {"on_each_member's_sign": {"agree": 2, "disagree": 0}, "on_each_pair's_order": {"agree": 1, "disagree": 0}}, "PBE0-D3(BJ) against ωB97M-V": {"on_each_member's_sign": {"agree": 2, "disagree": 0}, "on_each_pair's_order": {"agree": 1, "disagree": 0}, "mean_difference": 9.5, "mean_absolute_difference_as_percent_of_the_mean_size": 16.2, "mean_absolute_difference_in_changes_between_members_as_percent_of_their_mean_size": 18.9}, "r²SCAN-D4 against ωB97M-V": {"on_each_member's_sign": {"agree": 2, "disagree": 0}, "on_each_pair's_order": {"agree": 1, "disagree": 0}, "mean_difference": 7.2, "mean_absolute_difference_as_percent_of_the_mean_size": 12.3, "mean_absolute_difference_in_changes_between_members_as_percent_of_their_mean_size": 24.3}, "LC-ωPBE-D3(BJ) against ωB97M-V": {"on_each_member's_sign": {"agree": 2, "disagree": 0}, "on_each_pair's_order": {"agree": 1, "disagree": 0}, "mean_difference": 19.1, "mean_absolute_difference_as_percent_of_the_mean_size": 32.6, "mean_absolute_difference_in_changes_between_members_as_percent_of_their_mean_size": 54.1}, "CCSD(T) against ωB97M-V": {"on_each_member's_sign": {"agree": 2, "disagree": 0}, "on_each_pair's_order": {"agree": 1, "disagree": 0}, "mean_difference": -2.45, "mean_absolute_difference_as_percent_of_the_mean_size": 4.2, "mean_absolute_difference_in_changes_between_members_as_percent_of_their_mean_size": 23.6}, "ωB97M-V in C-PCM against ωB97M-V": {"on_each_member's_sign": {"agree": 2, "disagree": 0}, "on_each_pair's_order": {"agree": 1, "disagree": 0}, "mean_difference": 0.45, "mean_absolute_difference_as_percent_of_the_mean_size": 1.1, "mean_absolute_difference_in_changes_between_members_as_percent_of_their_mean_size": 8.8}}}, {"quantity": "the path's highest free energy above the separate reactants at 25 °C, in kJ/mol", "methods_and_checks": ["Each cluster is a free molecule, whose name gives the bond that breaks after a dash, or as atoms 1 and 2 of its SMILES, and one step's rate isn't a film's etch rate. The functionals' values are def2-TZVPD single points by PySCF 2.15.1, in SMD water unless another continuum is named, on B3LYP-D4's structures, which a learned potential proposed, and with B3LYP-D4's vibrations. Any CCSD(T) is Psi4 1.11's DLPNO, with MP2's correction to the basis limit and ωB97M-V's solvation. The separate reactants are the cluster alone, and the etchant with its waters, each at 1 mol/L but for water, which is pure. Every method's barrier is along the path whose top is the lowest found by ωB97M-V, though it may start from a minimum beside that path, and every method's highest free energy is on that same path, which needn't be the lowest by the other methods. These calculations missed their check against measurements. ωB97M-V's barriers are 13 kJ/mol (17%) off on average for molecules in water, and order 49 of 53 clearly different pairs rightly, but its differences are about as far off as the measured ones are large. Against films' etch rates it's 27 kJ/mol (30%) off for Si, Ge and their compounds, and 44 (54%) too low for metals' oxides. It orders only 24 of 35 clear pairs of films rightly, and wrongly makes nitride faster than silica in dilute HF, and Ge slower than Si in H₂O₂.", "The continuum alone hydrates a small ion too weakly, so with few waters the separate reactants lie too high, by tens of kJ/mol where there are none, and the levels above them are too low. The barrier can still be much higher, with so little water to carry a proton or hydrate the group that leaves."], "members": [{"member": "SiH₂(SiH₃)–SiH₃", "ωB97M-V": 24.4, "PBE0-D3(BJ)": 37.3, "r²SCAN-D4": 28.3, "LC-ωPBE-D3(BJ)": 54.3, "CCSD(T)": 28.3, "ωB97M-V in C-PCM": 23.5}, {"member": "Si(SiH₃)F₂–SiH₃", "ωB97M-V": 17.1, "PBE0-D3(BJ)": 19.7, "r²SCAN-D4": 14.9, "LC-ωPBE-D3(BJ)": 20.7, "CCSD(T)": 18.4, "ωB97M-V in C-PCM": 17.7}], "agreement": {"margin": 4.0, "all methods": {"on_each_member's_sign": {"agree": 2, "disagree": 0}, "on_each_pair's_order": {"agree": 1, "disagree": 0}}, "PBE0-D3(BJ) against ωB97M-V": {"on_each_member's_sign": {"agree": 2, "disagree": 0}, "on_each_pair's_order": {"agree": 1, "disagree": 0}, "mean_difference": 7.75, "mean_absolute_difference_as_percent_of_the_mean_size": 37.3, "mean_absolute_difference_in_changes_between_members_as_percent_of_their_mean_size": 141.1}, "r²SCAN-D4 against ωB97M-V": {"on_each_member's_sign": {"agree": 2, "disagree": 0}, "on_each_pair's_order": {"agree": 1, "disagree": 0}, "mean_difference": 0.85, "mean_absolute_difference_as_percent_of_the_mean_size": 14.7, "mean_absolute_difference_in_changes_between_members_as_percent_of_their_mean_size": 83.6}, "LC-ωPBE-D3(BJ) against ωB97M-V": {"on_each_member's_sign": {"agree": 2, "disagree": 0}, "on_each_pair's_order": {"agree": 1, "disagree": 0}, "mean_difference": 16.8, "mean_absolute_difference_as_percent_of_the_mean_size": 80.7, "mean_absolute_difference_in_changes_between_members_as_percent_of_their_mean_size": 360.3}, "CCSD(T) against ωB97M-V": {"on_each_member's_sign": {"agree": 2, "disagree": 0}, "on_each_pair's_order": {"agree": 1, "disagree": 0}, "mean_difference": 2.6, "mean_absolute_difference_as_percent_of_the_mean_size": 12.5, "mean_absolute_difference_in_changes_between_members_as_percent_of_their_mean_size": 35.6}, "ωB97M-V in C-PCM against ωB97M-V": {"on_each_member's_sign": {"agree": 2, "disagree": 0}, "on_each_pair's_order": {"agree": 1, "disagree": 0}, "mean_difference": -0.15, "mean_absolute_difference_as_percent_of_the_mean_size": 3.6, "mean_absolute_difference_in_changes_between_members_as_percent_of_their_mean_size": 20.5}}}]}